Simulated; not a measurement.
{"title": "Ar dissolved in Al, between its sites and at its vacancies", "series": ["Ar in elemental metals, at vacancies", "Ar in elemental metals, between the sites", "Light impurities in Al, at vacancies", "Light impurities in Al, between the sites"], "method": "Plane-wave PAW DFT in VASP 6.6.1, in a neutral periodic cell of the ideal crystal, of fixed size, with no spin–orbit coupling. The supercells have no spin, though PBEsol tested the guest's main structures for a moment. The learned potentials PET-MAD-S 1.6 and PET-OMat-S 1.0 proposed structures and shaped the optimiser's steps, and give none of the values. r²SCAN relaxed them with quicker settings: a coarse 2×2×2 k-mesh, a smearing of 0.2 eV, a cutoff of 400 eV, and softer PAW datasets, some with fewer semicore shells. Those also gave the guest's force constants, by central differences with the host held still. Its final energies are single points at 500 eV, with the recommended or harder datasets, on a 5×5×5 mesh in the coarse mesh's density (Harris's energy), extrapolated from a smearing of 0.1 eV to none. For those each structure was given any symmetry that it had within 0.1 Å, and stretched to those datasets' lattice, which was relaxed at 800 eV. r²SCAN+rVV10, PBEsol and RPBE gave single points at those structures on the coarse mesh, stretched to each one's own lattice (for r²SCAN+rVV10 only to first order, by the pressure), and take r²SCAN's correction for the mesh and its force constants. Each relaxed its own gases and elements.", "search": "Each potential relaxed the guest from starts all over the crystal and within 2.8 Å of each vacancy, and shook the lowest forms. r²SCAN screened the unlike low ones by single points, and relaxed the likeliest. A lower form can be missed, and the guest meets no other defect or guest. Twenty random cases were searched again, harder and from another seed but with the same potentials. They gave no lower interstitial, and one trap that was 0.04 eV lower. ", "definitions": "A solution energy is that of putting one guest atom in the crystal, in the lowest form found, and is positive where that costs energy. It's static unless it has the zero-point energies, of the guest and the gas alone. At a vacancy the guest may take the empty site or lie beside it, and the removed atom joins the host. A binding energy is that gained when an interstitial guest meets a vacancy that is already there. A solubility is the guests per host atom in equilibrium with 1 bar of each named gas, for an ideal gas and guests that don't meet. Above about −2 it only says how far the guest's activity must fall for the solution to be dilute, and any compound that the guest forms with the host would cap it. Values at a temperature count the guest's own harmonic vibrations and its equivalent places, but not the host's vibrations, expansion, melting or changes of phase, which can be worth a decade or two. A relaxation volume is the defect's swelling of the crystal at a fixed shape: the rise in the cell's pressure times its volume, over the bulk modulus for an even scaling of the perfect crystal. A free crystal's can differ much where the crystal is anisotropic or its atoms shift under pressure, and a small one even in sign. The strain energy is roughly what the even swelling would release, and hasn't been taken off.", "known_errors": "We found no sound measurement for this sort of guest and host, so these values are unchecked. In tests, a still finer mesh moved solution and binding energies by up to 0.07 eV (6%) in eight cases, harder datasets at 600 eV by up to 0.04 eV (1%) in six, and a self-consistent density moved five solution energies by up to 0.03 eV (1%). Seventeen metals' vacancies were within 3% of a second program's. The fine mesh's own correction can be 0.6 eV (20 to 60%), so the other methods, which borrow it, aren't wholly independent. The cell's size wasn't tested. Relaxation volumes come from the coarse mesh, and were up to 12% off for five interstitials, and probably about 20% for copper's vacancy, though one doubtful test gave 50%.", "doubts": ["Some of these results are doubtful; see the notes after them."], "host": {"name": "Al", "structure": "face-centred cubic", "space_group": "Fm-3m (225)", "r²SCAN lattice constants, Å": [3.986, 3.986, 3.986], "r²SCAN bulk modulus, under a uniform stretch with no relaxation, GPa": 94, "supercell": "108 sites, about 12 Å or more from their images"}, "forms": {"as an interstitial": {"solution energy, eV": {"from Ar gas": {"static": {"r²SCAN": 8.39, "r²SCAN+rVV10": 8.29, "PBEsol": 7.28, "RPBE": 7.62}, "with zero-point energies": {"r²SCAN": 8.43, "r²SCAN+rVV10": 8.32, "PBEsol": 7.31, "RPBE": 7.65}}}, "agreement": "r²SCAN, r²SCAN+rVV10, PBEsol and RPBE put the static solution energy from Ar gas from 7.28 to 8.39 eV, a spread of 13% of r²SCAN's value.", "log₁₀ of the solubility in this form": {"under Ar": {"100 °C": {"r²SCAN": -119.2, "r²SCAN+rVV10": -117.7, "PBEsol": -104.0, "RPBE": -108.7}, "400 °C": {"r²SCAN": -68.5, "r²SCAN+rVV10": -67.7, "PBEsol": -60.1, "RPBE": -62.7}, "800 °C": {"r²SCAN": -44.9, "r²SCAN+rVV10": -44.4, "PBEsol": -39.7, "RPBE": -41.3}}}, "r²SCAN's lowest form": {"form": "The guest is on a site of Al, 0.09 Å from its centre. Site with no atom of its own within 0.7 Å: Al (2.7 Å from the guest). An atom of Al (3.0 Å from the guest) lies off the sites, or shares one. An atom of Al (3.0 Å from the guest) lies off the sites, or shares one.", "guest's nearest atoms' distances, Å": {"Al": [2.99, 2.99, 3.01, 3.01, 3.01, 3.01, 3.01, 3.02, 3.02, 3.04, 3.04, 3.04, 3.04, 3.82, 3.82]}, "guest's Bader charge, e": -0.27, "guest's Bader volume, Å³": 17.7, "quanta of the guest's vibrations, meV": [21, 24, 25], "relaxation volume, Å³": 48.5, "strain energy of the fixed cell, eV": 0.4, "atoms around the guest (x y z from it, Å)": "Al -2.18 -2.05 0.00; Al 2.05 2.18 0.00; Al -2.16 0.07 -2.09; Al -2.16 0.07 2.09; Al -0.07 2.16 -2.09; Al -0.07 2.16 2.09; Al -2.13 2.13 0.00; Al 1.96 -1.96 -1.19; Al 1.96 -1.96 1.19; Al -0.35 -2.05 -2.21; Al -0.35 -2.05 2.21; Al 2.05 0.35 -2.21; Al 2.05 0.35 2.21"}}, "at a vacancy": {"lone vacancy's formation energy, eV": {"r²SCAN": 0.78, "r²SCAN+rVV10": 0.83, "PBEsol": 0.73, "RPBE": 0.58}, "solution energy, with the making of the vacancy, eV": {"from Ar gas": {"static": {"r²SCAN": 5.42, "r²SCAN+rVV10": 5.27, "PBEsol": 4.65, "RPBE": 5.17}, "with zero-point energies": {"r²SCAN": 5.45, "r²SCAN+rVV10": 5.31, "PBEsol": 4.68, "RPBE": 5.2}}}, "binding energy, eV": {"static": {"r²SCAN": 3.76, "r²SCAN+rVV10": 3.85, "PBEsol": 3.36, "RPBE": 3.03}, "with zero-point energies": {"r²SCAN": 3.76, "r²SCAN+rVV10": 3.85, "PBEsol": 3.36, "RPBE": 3.03}}, "agreement": "r²SCAN, r²SCAN+rVV10, PBEsol and RPBE put the static binding energy from 3.03 to 3.85 eV, a spread of 22% of r²SCAN's value.", "log₁₀ of the vacancies per host atom that would trap half of the guests": {"100 °C": {"r²SCAN": -49.8, "r²SCAN+rVV10": -51.0, "PBEsol": -44.4, "RPBE": -40.0}, "400 °C": {"r²SCAN": -27.2, "r²SCAN+rVV10": -27.8, "PBEsol": -24.2, "RPBE": -21.7}, "800 °C": {"r²SCAN": -16.7, "r²SCAN+rVV10": -17.1, "PBEsol": -14.8, "RPBE": -13.3}}, "log₁₀ of the solubility in this form, with vacancies in equilibrium": {"under Ar": {"100 °C": {"r²SCAN": -79.9, "r²SCAN+rVV10": -77.9, "PBEsol": -69.5, "RPBE": -76.6}, "400 °C": {"r²SCAN": -47.1, "r²SCAN+rVV10": -46.1, "PBEsol": -41.4, "RPBE": -45.3}, "800 °C": {"r²SCAN": -31.9, "r²SCAN+rVV10": -31.2, "PBEsol": -28.3, "RPBE": -30.8}}}, "in r²SCAN": {"form": "The guest is on a site of Al, 0.0 Å from its centre.", "guest's nearest atoms' distances, Å": {"Al": [2.96, 2.96, 2.96, 2.96, 2.96, 2.96, 2.96, 2.96, 2.96, 2.96, 2.96, 2.96]}, "guest's Bader charge, e": -0.32, "guest's Bader volume, Å³": 17.6, "quanta of the guest's vibrations, meV": [21, 21, 21], "relaxation volume, Å³": 16.8, "strain energy of the fixed cell, eV": 0.05, "atoms around the guest (x y z from it, Å)": "Al 2.09 0.00 2.09; Al 2.09 0.00 -2.09; Al -2.09 0.00 2.09; Al -2.09 0.00 -2.09; Al 0.00 2.09 2.09; Al 0.00 2.09 -2.09; Al 2.09 2.09 0.00; Al -2.09 2.09 0.00; Al 0.00 -2.09 2.09; Al 0.00 -2.09 -2.09; Al 2.09 -2.09 0.00; Al -2.09 -2.09 0.00"}}}, "notes_on_the_results": {"doubts": ["The fixed cell holds 0.40 eV of strain with the lowest interstitial, and in a larger one its energy would probably be lower by half of that or more."]}, "run_times": ["a perfect crystal, relaxed in r²SCAN in VASP, 3 runs (1 atoms): 31 to 73 s each on 32 vCPUs (AMD EPYC, Intel Xeon).", "a perfect crystal, relaxed in PBEsol in VASP, 2 runs (1 atoms): 27 to 30 s each on 32 vCPUs (AMD EPYC).", "a perfect crystal, relaxed in RPBE in VASP, 2 runs (1 atoms): 27 s each on 32 vCPUs (AMD EPYC).", "a perfect crystal, relaxed in r²SCAN+rVV10 in VASP, 2 runs (1 atoms): 52 to 121 s each on 32 vCPUs (AMD EPYC, Intel Xeon).", "a reference gas, relaxed in r²SCAN in VASP, with its vibrations (1 atoms): 55 s on 16 vCPUs (AMD EPYC).", "a reference gas, relaxed in PBEsol in VASP, with its vibrations (1 atoms): 25 s on 16 vCPUs (Intel Xeon).", "a reference gas, relaxed in RPBE in VASP, with its vibrations (1 atoms): 31 s on 16 vCPUs (AMD EPYC).", "a reference gas, relaxed in r²SCAN+rVV10 in VASP, with its vibrations (1 atoms): 80 s on 16 vCPUs (Intel Xeon).", "single points in r²SCAN and r²SCAN+rVV10 in VASP, with Bader charges by critic2, and r²SCAN's levels on the fine mesh, 6 runs (107 to 109 atoms): 726 to 2,061 s each on 32 vCPUs (AMD EPYC, Intel Xeon).", "a PBEsol single point in VASP, on the coarse mesh, 6 runs (107 to 109 atoms): 180 to 294 s each on 16 vCPUs (AMD EPYC, Intel Xeon).", "a RPBE single point in VASP, on the coarse mesh, 6 runs (107 to 109 atoms): 182 to 344 s each on 16 vCPUs (AMD EPYC, Intel Xeon).", "a search for forms and paths with the learned potential PET-MAD-S 1.6, which only proposes structures (109 atoms): 2,159 s on 8 vCPUs (Intel Xeon).", "a search for forms and paths with the learned potential PET-OMat-S 1.0, which only proposes structures (109 atoms): 343 s on 8 vCPUs (Intel Xeon).", "the choice of the next runs, with any further paths from the learned potential PET-MAD-S 1.6, 4 runs: 2 to 5 s each on 4 vCPUs (AMD EPYC, Intel Xeon).", "a r²SCAN single point in VASP, to screen a proposed structure, 18 runs (109 atoms): 188 to 438 s each on 16 vCPUs (AMD EPYC, Intel Xeon).", "a r²SCAN relaxation in VASP, with the guest's force constants, 2 runs (108 to 109 atoms): 700 to 979 s each on 32 vCPUs (AMD EPYC, Intel Xeon).", "a r²SCAN search for a saddle in VASP, with the guest's force constants and a descent to its ends, 2 runs (109 atoms): 1,893 to 2,813 s each on 32 vCPUs (AMD EPYC).", "PBEsol single points in VASP, with and without spin, 3 runs (108 to 109 atoms): 506 to 642 s each on 16 vCPUs (AMD EPYC, Intel Xeon).", "a search for single sites' forms with the learned potential PET-MAD-S 1.6, which only proposes structures (107 atoms): 239 s on 4 vCPUs (AMD EPYC).", "a search for single sites' forms with the learned potential PET-OMat-S 1.0, which only proposes structures (107 atoms): 134 s on 4 vCPUs (AMD EPYC).", "a r²SCAN relaxation in VASP (107 atoms): 497 s on 32 vCPUs (Intel Xeon).", "a search for the guest's forms at a vacancy with the learned potential PET-MAD-S 1.6, which only proposes structures (108 atoms): 171 s on 8 vCPUs (Intel Xeon).", "a search for the guest's forms at a vacancy with the learned potential PET-OMat-S 1.0, which only proposes structures (108 atoms): 94 s on 8 vCPUs (Intel Xeon)."]}